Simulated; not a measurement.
{"formula": "K2Tl4O7", "space_group": "P-31m", "property": "orbital make-up of the electronic states", "method": {"name": "r²SCAN, with Löwdin's projections of the states", "program": "our DFT code", "known_error": "In our tests on 61 crystals, our DFT code and VASP agreed within 0.05 eV on a centre and 1 point on a share nine times in ten, but another choice of orbitals often changes a share by 10 to 60% of itself, and typically moves a centre by 0.1 eV, or by 0.3 for an early metal's d and 0.7 for a metal's p."}, "notes": ["Our DFT code projects the states on free atoms' orbitals, made orthogonal by Löwdin's method, and our own script averages over energy, so counts and shares are approximate.", "A shell's centre is the mean energy of the middle 80% of its filled states, over all its element's atoms, and its marks are the means around their 10% and 90% points. Its count includes its share of the bonds, so a formally empty shell has one too.", "What a shell has below the lowest energy that is counted, as in the 2s bands of N, O and F, is left out, so its count can be short.", "Energies are from the valence-band top, and states are counted down to −12 eV, or −17 for K 3p and Tl 6s. A shell may have gaps between its marks, so its centre is a mean and needn't be a level. Weight in a distant band can pull a mark far out, and the centre too.", "The shares of the highest filled and the lowest empty state are means over any states that are degenerate with them. Those within 0.3 eV can differ, since a flatter band nearby can outweigh that state.", "The rest of the states lies in shells that aren't named, such as most elements' outer s, or in no orbital, as between the atoms. Most metals' empty p shells aren't projected on, so their neighbours' counts and shares take in part of that weight.", "These states are calculated without spin–orbit coupling, which would split Tl 6p."], "caution": "The crystal's structure or ground state is in some doubt; see the notes after the results.", "structure": {"cell": {"a": 5.841, "c": 7.38}, "sites": [["K", "2c", "1/3", "2/3", 0], ["Tl", "2d", "1/3", "2/3", 0.5], ["Tl", "2e", 0, 0, 0.2826], ["O", "1a", 0, 0, 0], ["O", "6k", 0.3672, 0, 0.3211]], "relaxed_in": "r²SCAN", "starting_structure": "a guess, made by putting other elements into a structure that a learned potential had relaxed, and scaling its cell"}, "values": {"filled_shells": {"K 3p": {"electrons_per_atom": 6.0, "centre_eV": -12.65, "lower_mark_eV": -13.0, "upper_mark_eV": -12.5}, "Tl 6s": {"electrons_per_atom": 0.8, "centre_eV": -4.97, "lower_mark_eV": -6.5, "upper_mark_eV": -3.6}, "Tl 6p": {"electrons_per_atom": 0.8, "centre_eV": -2.53, "lower_mark_eV": -6.2, "upper_mark_eV": -1.0}, "O 2p": {"electrons_per_atom": 5.0, "centre_eV": -1.67, "lower_mark_eV": -5.2, "upper_mark_eV": -0.3}}, "shares_within_0.3_eV_of_the_valence_band_top_percent": {"O 2p": 92, "Tl 6p": 1, "the rest": 7}, "shares_within_0.3_eV_of_the_conduction_band_bottom_percent": {"O 2p": 43, "Tl 6s": 24, "Tl 6p": 1, "the rest": 32}, "shares_of_the_highest_filled_state_percent": {"O 2p": 92, "the rest": 8}, "shares_of_the_lowest_empty_state_percent": {"O 2p": 36, "Tl 6s": 26, "the rest": 39}}, "ground_state": {"method": "r²SCAN", "program": "our DFT code", "energy_above_hull_meV_per_atom": 64, "magnetic_order": "none"}, "notes_on_the_results": {"notes": ["The highest energy at which K 3p holds most of the states is −12.41 eV, and the next band begins 1.70 eV above that.", "The remaining notes are on the crystal's structure and ground state.", "In r²SCAN, a gap as narrow as this crystal's is often half the real one, or less."]}, "run_times": {"this_property": ["Our DFT code, r²SCAN single point with density of states (13 atoms, 144 k-points, 968-point k-mesh for the density of states): 7 s on 16 vCPUs (AMD EPYC)."]}}